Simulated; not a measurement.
{"title": "Ordered monolayers of R–SH (R = butyl) on bare Ir(111)", "method": "Plane-wave PAW DFT in VASP 6.6.1, at 0 K with no vibrations. rev-vdW-DF2 relaxed the structures, and r²SCAN+rVV10, optB88-vdW and BEEF-vdW are single points on those. The three vdW-DFs use VASP's recommended PAW datasets at 500 eV, and r²SCAN+rVV10 harder ones at 600 eV. The single points have real-space projectors, a dipole correction and on a metal a finer mesh of k-points than the relaxations. Smearing is Gaussian, of 0.15 eV on a metal and otherwise 0.03, and energies are extrapolated to none. At each density, rigid molecules with extended chains were packed from random starts, the learned potential PET-MAD-S with D3 relaxed and varied the best of those, and DFT relaxed the lowest few. The free molecule is the lowest of up to four conformers, with its chain extended.", "known_errors": "This kind of calculation missed our marks against measured monolayers, each of which was compared at its measured density, or else at the one with the lowest energy per molecule. For 33 layers the change of work function was off by 0.5 to 0.6 eV (69 to 87%, by the functional), mostly too negative, which is about as poor as guessing one value. Only 8 of those were measured from a clean face, and there rev-vdW-DF2 was off by 0.4 eV (56%). The tilts of 22 were off by 23° (109%), mostly too large. The thicknesses of 13 were off by 18%, and the densities of 18 by 19%, both mostly too small. The energies are unchecked. A second, harder search of 55 random layers found a packing over 0.1 eV lower for 3 of them, by up to 0.3 eV (16%). It moved their changes of work function, which depend strongly on the packing, by about 0.14 eV (12%) on average, and by up to 1.6 eV. Finer k-points moved 16 layers' energies by at most 0.02 eV (0.3% on average). The layer is a perfect crystal with at most three molecules in its cell, on a flat face. So small a cell can space the heads unevenly, which overstates a layer's crowding. A real layer has disordered chains, domains and pinholes, and may rebuild the face, as thiolates do on Cu, Ag and Au by binding adatoms. The search started from the stated form of the head, with acidic protons free to move, so another form may be lower. No barrier to forming the layer, or to its falling apart, was calculated. The energies leave out the entropy that a gas loses on binding, and any solvent, so they don't by themselves say which density forms. ", "face": {"name": "bare Ir(111)", "made": "The slab was cut from the bulk crystal, with 4 atomic layers. The lowest 2 are held at the bulk's places. It keeps the lattice constants of r²SCAN+rVV10, and was relaxed again in each layer's own cell."}, "molecule": {"formula": "C₄H₁₀S", "smiles": "SCCCC", "R": "butyl"}, "equation": "R–SH → RS* + ½ H₂", "notation": "* marks what is on the face, and a negative energy is downhill from the clean face and the gas. A tilt is from the face's normal, and the thickness runs from the clean face's highest atom to each molecule's highest, both other than H, and is averaged over the cell's molecules. The change of work function is that of the vacuum level over the face, against that under the slab.", "layers": [{"molecules_per_nm²": 5.24, "area_per_molecule_Å²": 19.1, "molecules_in_the_cell": 1, "k_points": "10×10", "energy_of_the_equation_per_molecule_eV": {"rev-vdW-DF2": -1.88, "r²SCAN+rVV10": -2.01, "optB88-vdW": -1.92, "BEEF-vdW": -1.48}, "energy_per_area_in_rev-vdW-DF2_eV_per_nm²": -9.9, "change_of_work_function_eV": {"rev-vdW-DF2": -2.33, "r²SCAN+rVV10": -2.31, "optB88-vdW": -2.28, "BEEF-vdW": -2.16}, "work_function_of_the_clean_slab_eV": {"rev-vdW-DF2": 5.79, "r²SCAN+rVV10": 5.64, "optB88-vdW": 5.77, "BEEF-vdW": 5.72}, "tilt_of_each_tail_degrees": [2], "thickness_Å": 7.1, "gauche_bonds_within_the_cell's_tails": 0, "each_molecule's_bonds_to_the_face_Å": ["S–Ir 2.34, S–Ir 2.34, S–Ir 2.96"], "packings_relaxed_with_the_potential": 50, "DFT's_other_packings_above_it_eV_per_molecule": [0.03, 0.03]}, {"molecules_per_nm²": 4.49, "area_per_molecule_Å²": 22.3, "molecules_in_the_cell": 2, "k_points": "5×9", "energy_of_the_equation_per_molecule_eV": {"rev-vdW-DF2": -1.98, "r²SCAN+rVV10": -2.13, "optB88-vdW": -2.01, "BEEF-vdW": -1.5}, "energy_per_area_in_rev-vdW-DF2_eV_per_nm²": -8.9, "change_of_work_function_eV": {"rev-vdW-DF2": -2.12, "r²SCAN+rVV10": -2.09, "optB88-vdW": -2.06, "BEEF-vdW": -1.95}, "work_function_of_the_clean_slab_eV": {"rev-vdW-DF2": 5.79, "r²SCAN+rVV10": 5.64, "optB88-vdW": 5.77, "BEEF-vdW": 5.72}, "tilt_of_each_tail_degrees": [37, 41], "thickness_Å": 6.0, "gauche_bonds_within_the_cell's_tails": 0, "each_molecule's_bonds_to_the_face_Å": ["S–Ir 2.34, S–Ir 2.35, S–Ir 2.89", "S–Ir 2.35, S–Ir 2.35"], "packings_relaxed_with_the_potential": 74, "DFT's_other_packings_above_it_eV_per_molecule": [0.01, 0.04]}, {"molecules_per_nm²": 3.93, "area_per_molecule_Å²": 25.5, "molecules_in_the_cell": 1, "k_points": "9×9", "energy_of_the_equation_per_molecule_eV": {"rev-vdW-DF2": -2.04, "r²SCAN+rVV10": -2.19, "optB88-vdW": -2.07, "BEEF-vdW": -1.56}, "energy_per_area_in_rev-vdW-DF2_eV_per_nm²": -8.0, "change_of_work_function_eV": {"rev-vdW-DF2": -1.99, "r²SCAN+rVV10": -1.97, "optB88-vdW": -1.95, "BEEF-vdW": -1.83}, "work_function_of_the_clean_slab_eV": {"rev-vdW-DF2": 5.77, "r²SCAN+rVV10": 5.62, "optB88-vdW": 5.77, "BEEF-vdW": 5.72}, "tilt_of_each_tail_degrees": [51], "thickness_Å": 5.4, "gauche_bonds_within_the_cell's_tails": 0, "each_molecule's_bonds_to_the_face_Å": ["S–Ir 2.34, S–Ir 2.35, S–Ir 2.97"], "packings_relaxed_with_the_potential": 57, "DFT's_other_packings_above_it_eV_per_molecule": [0.01, 0.02]}], "between_the_densities": {"molecules_per_nm²_with_the_lowest_energy_per_molecule": {"rev-vdW-DF2": 3.93, "r²SCAN+rVV10": 3.93, "optB88-vdW": 3.93, "BEEF-vdW": 3.93}, "one_density_is_within_0.05_eV_of_the_lowest_in_every_method": true, "energy_of_each_added_molecule_eV": {"from 3.93 to 4.49 per nm²": {"rev-vdW-DF2": -1.6, "r²SCAN+rVV10": -1.7, "optB88-vdW": -1.6, "BEEF-vdW": -1.1}, "from 4.49 to 5.24 per nm²": {"rev-vdW-DF2": -1.3, "r²SCAN+rVV10": -1.3, "optB88-vdW": -1.4, "BEEF-vdW": -1.3}}, "note": "An added molecule's energy is a small difference between two layers, which magnifies their errors several times."}, "structure_of_one_layer": {"molecules_per_nm²": 4.49, "cell_Å": [[-9.488, -2.348, 0.0], [0.0, -4.695, 0.0], [0.0, 0.0, 30.0]], "atoms_Å": ["Ir -2.71 -3.13 1.00 held", "Ir -1.36 -3.91 3.21 held", "Ir -0.00 -4.70 5.45", "Ir -8.14 -3.13 7.71", "Ir 0.00 -3.13 1.00 held", "Ir -8.13 -6.26 3.21 held", "Ir -6.78 -2.35 5.41", "Ir -5.40 -3.17 7.59", "Ir -1.36 -0.78 1.00 held", "Ir 0.00 -1.57 3.21 held", "Ir -8.13 -4.69 5.45", "Ir -6.76 -5.49 7.71", "Ir -6.78 -5.48 1.00 held", "Ir -5.42 -1.57 3.21 held", "Ir -4.06 -2.35 5.42", "Ir -2.73 -3.12 7.71", "Ir -8.13 -3.13 1.00 held", "Ir -6.78 -3.91 3.21 held", "Ir -5.43 -4.70 5.41", "Ir -4.10 -5.45 7.57", "Ir -5.42 -3.13 1.00 held", "Ir -4.07 -3.91 3.21 held", "Ir -2.70 -4.68 5.44", "Ir -1.36 -0.79 7.71", "Ir -4.07 -5.48 1.00 held", "Ir -2.71 -1.57 3.21 held", "Ir -1.35 -2.35 5.41", "Ir -0.01 -3.13 7.58", "S -7.18 -2.11 9.60", "C -8.38 -1.28 10.73", "C -8.99 -2.27 11.72", "C -9.84 -1.54 12.76", "C -10.50 -2.49 13.77", "H -9.16 -0.78 10.12", "H -7.79 -0.50 11.24", "H -9.60 -3.00 11.17", "H -8.19 -2.84 12.22", "H -9.21 -0.81 13.30", "H -10.61 -0.95 12.24", "H -11.14 -3.23 13.25", "H -11.12 -1.94 14.49", "H -9.74 -3.05 14.34", "S -1.98 -6.69 9.63", "C -3.31 -5.87 10.61", "C -3.95 -6.86 11.57", "C -4.91 -6.17 12.55", "C -5.56 -7.15 13.52", "H -4.07 -5.42 9.94", "H -2.81 -5.05 11.14", "H -4.50 -7.63 10.99", "H -3.17 -7.39 12.15", "H -4.36 -5.40 13.11", "H -5.69 -5.64 11.97", "H -6.11 -7.94 12.97", "H -6.27 -6.65 14.20", "H -4.80 -7.66 14.14"]}, "run_times": ["rev-vdW-DF2 relaxation of a molecule in VASP, with the learned potential PET-MAD-S choosing the steps, 2 runs (15 atoms): 190 to 277 s each on 32 vCPUs (AMD EPYC).", "single points of a molecule in VASP, in rev-vdW-DF2, optB88-vdW, BEEF-vdW (15 atoms): 207 s on 32 vCPUs (Intel Xeon).", "single points of a molecule in VASP, in r²SCAN+rVV10 (15 atoms): 176 s on 32 vCPUs (Intel Xeon).", "rev-vdW-DF2 relaxation of a molecule in VASP, with the learned potential PET-MAD-S choosing the steps (2 atoms): 160 s on 8 vCPUs (AMD EPYC).", "single points of a molecule in VASP, in rev-vdW-DF2, optB88-vdW, BEEF-vdW (2 atoms): 206 s on 8 vCPUs (AMD EPYC).", "single points of a molecule in VASP, in r²SCAN+rVV10 (2 atoms): 183 s on 8 vCPUs (AMD EPYC).", "search over packings with the learned potential PET-MAD-S and D3, 2 runs (26 to 30 atoms): 121 to 159 s each on 16 vCPUs (AMD EPYC).", "rev-vdW-DF2 relaxation in VASP, with the learned potential PET-MAD-S choosing the steps, 13 runs (12 to 30 atoms): 437 to 1,521 s each on 16 vCPUs (AMD EPYC, Intel Xeon).", "single points in VASP, in rev-vdW-DF2, optB88-vdW, BEEF-vdW, 7 runs (12 to 30 atoms): 1,022 to 1,863 s each on 16 vCPUs (AMD EPYC, Intel Xeon).", "single points in VASP, in r²SCAN+rVV10, 6 runs (12 to 56 atoms): 1,012 to 4,595 s each on 32 vCPUs (AMD EPYC, Intel Xeon).", "single points in VASP, in rev-vdW-DF2, with spin, 2 runs (26 to 30 atoms): 549 to 569 s each on 16 vCPUs (AMD EPYC).", "search over packings with the learned potential PET-MAD-S and D3 (56 atoms): 316 s on 32 vCPUs (AMD EPYC).", "rev-vdW-DF2 relaxation in VASP, with the learned potential PET-MAD-S choosing the steps, 3 runs (56 atoms): 2,173 to 2,314 s each on 32 vCPUs (AMD EPYC).", "single points in VASP, in rev-vdW-DF2, optB88-vdW, BEEF-vdW (56 atoms): 2,513 s on 32 vCPUs (AMD EPYC).", "single points in VASP, in rev-vdW-DF2, with spin (56 atoms): 932 s on 32 vCPUs (AMD EPYC)."]}